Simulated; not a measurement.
{"material": "P6₃mc CuI(10-10) on Pmn2₁ Te₂SO₇(010)", "family": "junctions of semiconductors and insulators", "design": {"substrate": "Te2SO7", "film": "CuI P6_3mc", "fit": 1}, "method": "One abrupt interface between two stoichiometric slabs in vacuum, at 0 K, with the film strained to the substrate. Indices are on the axes of each space group's standard setting. Each crystal was relaxed beforehand in r²SCAN+rVV10 in VASP. The learned potential PET-MAD ranked its faces and endings, and with D3 chose the arrangement, and but for magnetic metals and some other magnets set the film's thinning and inner displacements and each slab's far face, which DFT holds as they are. r²SCAN+rVV10 in our DFT code (PAW, 480 eV, dipole correction) relaxed up to 6 Å on each side of the interface, and the same atoms of each slab alone, for up to three pairs of endings. The values are those of the pair with the highest work of separation less the cost of its two cuts, which is the potential's less what the bare slabs gain in DFT. Band edges are those of the unstrained bulk crystals in HSE06, plus any spin–orbit shift from r²SCAN in VASP, lined up by the atoms' potentials in each slab's middle, and followed to the interface along any field there.", "check_against_measurements": {"summary": "The valence offsets were compared with published measurements on 103 pairs, whatever face was measured, and the conduction offsets on 40, many of them derived from measured gaps. They were 0.91 and 0.93 eV off (root mean square). Half of the valence offsets were within 0.38 eV, but 19 missed by over 1 eV, and the worst by 3.9 eV. Sorted afterwards, those with a face that is said to be made neutral by a partly filled plane, or with a warning of a field, did no better than predicting no change, and those with a gap of over 6 eV were about 1.2 eV off. The work and the dipole are unchecked. About a fifth of the library was added after this comparison: most of its magnets, ordered alloys and semimetals, every crystal of over 24 atoms, and those with Pr, Nd or a noble gas.", "properties": {"valence offset": {"bar": "missed, with a mean error in a change of 0.92 eV, against a bar of 0.35 and 1.76 for predicting no change", "least_change_taken_as_resolved": "0.95 eV"}, "conduction offset": {"bar": "missed, with a mean error in a change of 0.70 eV, against a bar of 0.35 and 1.42 for predicting no change", "least_change_taken_as_resolved": "0.95 eV"}}}, "warnings": ["Nothing tests how far the two crystals would react in time, or whether this interface could be grown. Other faces, endings or oxygen contents can give very different values."], "caution": "Some of these results are doubtful; see the notes after them.", "substrate": {"formula": "Te2SO7", "space_group": "Pmn2_1", "lattice_lengths_A": [8.824, 6.931, 4.598], "face": "(010)", "cells_in_the_ending": 1, "outer_planes_before_relaxing": "O, SO₂ at 1.5 Å, O at 2.4 Å", "on_the_relaxed_bare_face": "each element's outermost atom lies at a depth of 0.0 Å for O, 1.3 Å for S and 3.2 Å for Te", "hse06_gap_eV": 4.83, "r2scan_rvv10_gap_without_spin_orbit_coupling_eV": 4.11, "spin_orbit_coupling_included": true, "bare_ionisation_energy_eV": 9.12, "bare_electron_affinity_eV": 4.29}, "film": {"formula": "CuI", "space_group": "P6_3mc", "lattice_lengths_A": [4.216, 4.216, 6.964], "face": "(10-10)", "cells_in_the_ending": 1, "outer_planes_before_relaxing": "CuI, CuI at 1.2 Å", "on_the_relaxed_bare_face": "each element's outermost atom lies at a depth of 0.0 Å for I and 1.1 Å for Cu", "note": "The lattice lengths are the unstrained crystal's, and the bare levels the strained film's.", "hse06_gap_eV": 2.59, "r2scan_rvv10_gap_without_spin_orbit_coupling_eV": 1.72, "spin_orbit_coupling_included": true, "bare_ionisation_energy_eV": 5.48, "bare_electron_affinity_eV": 2.88}, "fit": "4 cells of CuI(10-10) on 3 of Te₂SO₇(010), with [1-210] along [100], in 121.7 Å² and 260 atoms; the film is strained by +4.7% and −1.0% in the plane and −2.1% along its normal", "values": {"valence_offset_eV": 3.88, "conduction_offset_eV": 1.65, "work_of_separation_J_per_m2": 0.1, "shortest_distance_across_A": 2.22, "interface_dipole_eV": 0.24, "alignment": "staggered (type II), with the lower conduction edge in Te₂SO₇ and the higher valence edge in CuI"}, "standard_errors": {}, "definitions": {"valence_offset_eV": "The film's valence edge less the substrate's.", "conduction_offset_eV": "The film's conduction edge less the substrate's.", "work_of_separation_J_per_m2": "The energy to part the interface into two relaxed slabs, with the film still strained.", "shortest_distance_across_A": "The shortest distance between an atom of the substrate and one of the film.", "interface_dipole_eV": "How far joining raises the film's levels against the substrate's, from where a common vacuum level puts them."}, "search": ["the learned potential PET-MAD, with D3's dispersion, relaxed 32 placings, and has a work of separation of 0.23 J/m² for this one", "Te₂SO₇ ends, before relaxing and in one cell of its face, in O, SO₂ at 1.5 Å, O at 2.4 Å", "CuI ends, before relaxing and in one cell of its face, in CuI, CuI at 1.2 Å"], "other_endings": [], "bonding": "shortest distance across 2.22 Å (Cu–O, the film's atom first); contacts within 1.17 times their covalent radii and 0.7 Å of both atoms' shortest: Cu–O 0.8 per nm² at 2.22 Å", "structure": {"cell_A": [[0.0, 8.824, 0.0], [-13.794, 0.0, 0.0], [0.0, 0.0, 53.76]], "symbols": "O S O O O Te Te O O O O O O Te Te O O O O S S O O O O Te Te O O O O O O Te Te O O O O S S O O O O Te Te O O O O O O Te Te O O O S O O S O O O Te Te O O O O O O Te Te O O O O S S O O O O Te Te O O O O O O Te Te O O O O S S O O O O Te Te O O O O O O Te Te O O O S O O S O O O Te Te O O O O O O Te Te O O O O S S O O O O Te Te O O O O O O Te Te O O O O S S O O O O Te Te O O O O O O Te Te O O O S O Cu I Cu I Cu I Cu I Cu I Cu I Cu I Cu I Cu I Cu I Cu I Cu I Cu I Cu I Cu I Cu I Cu I Cu I Cu I Cu I Cu I Cu I Cu I Cu I Cu I Cu I Cu I Cu I Cu I Cu I Cu I Cu I Cu I Cu I Cu I Cu I Cu I Cu I Cu I Cu I", "substrate_atoms": 180, "positions_from_the_learned_potential_A": [[-8.88, 4.42, 6.77], [-4.87, 4.42, 8.06], [-5.73, 3.19, 8.27], [-5.73, 5.64, 8.27], [-8.47, 4.41, 9.19], [-6.89, 2.67, 10.04], [-6.9, 6.15, 10.05], [-5.22, 1.97, 10.66], [-5.23, 6.86, 10.66], [-6.38, 4.41, 10.71], [-8.68, 8.82, 12.0], [-7.51, 2.4, 11.96], [-7.52, 6.41, 11.97], [-4.6, 1.78, 12.57], [-4.61, 7.05, 12.58], [-9.06, 4.41, 13.57], [-6.17, 0.0, 13.7], [-8.09, 1.22, 14.49], [-8.09, 7.6, 14.49], [-7.26, 0.0, 14.69], [-4.96, 4.41, 14.94], [-5.79, 3.19, 15.14], [-5.79, 5.63, 15.14], [-8.47, 4.41, 15.93], [-6.76, 0.0, 16.06], [-6.91, 2.64, 17.04], [-6.91, 6.18, 17.04], [-5.19, 2.09, 17.63], [-5.19, 6.73, 17.63], [-6.48, 4.41, 17.65], [-8.78, 0.0, 18.91], [-7.49, 2.32, 18.94], [-7.49, 6.5, 18.94], [-4.62, 1.77, 19.52], [-4.62, 7.06, 19.52], [-9.06, 4.41, 20.5], [-6.17, 0.0, 20.63], [-8.09, 1.22, 21.42], [-8.09, 7.6, 21.42], [-7.26, 0.0, 21.62], [-4.96, 4.41, 21.87], [-5.79, 3.19, 22.07], [-5.79, 5.63, 22.07], [-8.47, 4.41, 22.86], [-6.76, 0.0, 23.0], [-6.9, 2.63, 23.95], [-6.91, 6.18, 23.96], [-5.21, 2.02, 24.57], [-5.22, 6.8, 24.58], [-6.4, 4.41, 24.56], [-8.67, 8.82, 25.86], [-7.52, 2.42, 25.89], [-7.55, 6.38, 25.89], [-4.6, 1.76, 26.47], [-4.61, 7.06, 26.48], [-6.17, 8.82, 27.52], [-8.09, 1.21, 28.35], [-8.08, 7.58, 28.33], [-7.26, 8.81, 28.53], [-6.71, 8.8, 29.88], [-4.28, 4.42, 6.77], [-0.27, 4.42, 8.06], [-1.14, 3.19, 8.27], [-1.13, 5.64, 8.27], [-3.87, 4.41, 9.19], [-2.29, 2.67, 10.04], [-2.3, 6.15, 10.05], [-0.62, 1.97, 10.66], [-0.63, 6.86, 10.66], [-1.78, 4.41, 10.71], [-4.08, 8.82, 12.0], [-2.91, 2.4, 11.96], [-2.92, 6.41, 11.97], [-0.0, 1.78, 12.57], [-0.01, 7.05, 12.58], [-4.46, 4.41, 13.57], [-1.58, 0.0, 13.7], [-3.5, 1.22, 14.49], [-3.5, 7.6, 14.49], [-2.66, 0.0, 14.69], [-0.36, 4.41, 14.94], [-1.2, 3.19, 15.14], [-1.2, 5.63, 15.14], [-3.88, 4.41, 15.93], [-2.16, 0.0, 16.06], [-2.32, 2.64, 17.04], [-2.32, 6.18, 17.04], [-0.6, 2.09, 17.63], [-0.6, 6.73, 17.63], [-1.88, 4.41, 17.65], [-4.18, 0.0, 18.91], [-2.9, 2.32, 18.94], [-2.9, 6.5, 18.94], [-0.02, 1.77, 19.52], [-0.02, 7.06, 19.52], [-4.46, 4.41, 20.5], [-1.58, 0.0, 20.63], [-3.5, 1.22, 21.42], [-3.5, 7.6, 21.42], [-2.66, 0.0, 21.62], [-0.36, 4.41, 21.87], [-1.2, 3.19, 22.07], [-1.2, 5.63, 22.07], [-3.88, 4.41, 22.86], [-2.16, 0.0, 23.0], [-2.3, 2.63, 23.95], [-2.31, 6.18, 23.95], [-0.62, 1.99, 24.57], [-0.63, 6.83, 24.58], [-1.78, 4.4, 24.54], [-4.14, 8.82, 25.84], [-2.93, 2.45, 25.89], [-2.94, 6.35, 25.89], [-13.78, 1.74, 26.48], [-13.79, 7.08, 26.48], [-1.62, 8.82, 27.21], [-3.41, 1.21, 28.28], [-3.4, 7.6, 28.28], [-2.53, 8.82, 28.4], [-1.82, 0.0, 29.63], [-13.47, 4.42, 6.77], [-9.47, 4.42, 8.06], [-10.33, 3.19, 8.27], [-10.33, 5.64, 8.27], [-13.06, 4.41, 9.19], [-11.49, 2.67, 10.04], [-11.5, 6.15, 10.05], [-9.82, 1.97, 10.66], [-9.83, 6.86, 10.66], [-10.98, 4.41, 10.71], [-13.28, 8.82, 12.0], [-12.11, 2.4, 11.96], [-12.12, 6.41, 11.97], [-9.2, 1.78, 12.57], [-9.2, 7.05, 12.58], [-13.66, 4.41, 13.57], [-10.77, 0.0, 13.7], [-12.69, 1.22, 14.49], [-12.69, 7.6, 14.49], [-11.86, 0.0, 14.69], [-9.56, 4.41, 14.94], [-10.39, 3.19, 15.14], [-10.39, 5.63, 15.14], [-13.07, 4.41, 15.93], [-11.36, 0.0, 16.06], [-11.51, 2.64, 17.04], [-11.51, 6.18, 17.04], [-9.79, 2.09, 17.63], [-9.79, 6.73, 17.63], [-11.08, 4.41, 17.65], [-13.38, 0.0, 18.91], [-12.09, 2.32, 18.94], [-12.09, 6.5, 18.94], [-9.21, 1.77, 19.52], [-9.21, 7.06, 19.52], [-13.66, 4.41, 20.5], [-10.77, 0.0, 20.63], [-12.69, 1.22, 21.42], [-12.69, 7.6, 21.42], [-11.86, 0.0, 21.62], [-9.56, 4.41, 21.87], [-10.39, 3.19, 22.07], [-10.39, 5.63, 22.07], [-13.07, 4.41, 22.86], [-11.36, 0.0, 23.0], [-11.51, 2.63, 23.94], [-11.52, 6.18, 23.95], [-9.81, 2.0, 24.55], [-9.82, 6.83, 24.56], [-10.98, 4.4, 24.53], [-13.23, 0.0, 25.84], [-12.11, 2.44, 25.88], [-12.12, 6.36, 25.88], [-9.22, 1.75, 26.45], [-9.24, 7.07, 26.46], [-10.76, 8.82, 27.38], [-12.63, 1.21, 28.31], [-12.62, 7.6, 28.31], [-11.76, 8.82, 28.5], [-11.15, 0.0, 29.8], [-3.21, 4.43, 45.5], [-12.24, 4.42, 46.99], [-13.23, 6.63, 46.1], [-2.0, 6.63, 46.32], [-3.2, 6.65, 44.03], [-12.66, 6.62, 43.54], [-13.59, 4.42, 42.59], [-2.39, 4.42, 42.62], [-3.24, 0.01, 40.17], [-12.73, 0.01, 40.13], [-13.59, 6.62, 39.01], [-2.39, 6.63, 39.05], [-3.24, 6.63, 36.59], [-12.73, 6.63, 36.56], [-13.55, 4.53, 35.18], [-2.33, 4.42, 35.59], [-3.02, 0.05, 33.0], [-12.54, 8.51, 32.91], [-0.05, 6.18, 32.93], [-2.3, 6.63, 31.95], [-10.11, 4.43, 45.5], [-5.34, 4.42, 46.99], [-6.33, 6.63, 46.1], [-8.9, 6.63, 46.32], [-10.1, 6.65, 44.03], [-5.76, 6.62, 43.54], [-6.69, 4.42, 42.59], [-9.28, 4.42, 42.62], [-10.14, 0.01, 40.17], [-5.83, 0.01, 40.13], [-6.69, 6.62, 39.01], [-9.28, 6.63, 39.05], [-10.14, 6.63, 36.59], [-5.83, 6.63, 36.56], [-6.7, 4.32, 35.17], [-9.26, 4.42, 35.54], [-9.87, 8.61, 32.95], [-5.67, 0.07, 33.09], [-7.87, 8.64, 31.52], [-9.21, 6.41, 31.76], [-3.21, 0.02, 45.5], [-12.24, 0.01, 46.99], [-13.23, 2.21, 46.1], [-2.0, 2.22, 46.32], [-3.2, 2.24, 44.03], [-12.66, 2.21, 43.54], [-13.59, 0.01, 42.59], [-2.39, 0.01, 42.62], [-3.24, 4.42, 40.17], [-12.73, 4.42, 40.13], [-13.59, 2.21, 39.01], [-2.39, 2.22, 39.05], [-3.24, 2.21, 36.59], [-12.73, 2.21, 36.56], [-13.54, 0.11, 35.23], [-2.34, 0.01, 35.54], [-2.89, 4.41, 33.07], [-12.42, 4.12, 32.94], [-13.76, 1.92, 32.92], [-2.25, 2.24, 31.92], [-10.11, 0.02, 45.5], [-5.34, 0.01, 46.99], [-6.33, 2.21, 46.1], [-8.9, 2.22, 46.32], [-10.1, 2.24, 44.03], [-5.76, 2.21, 43.54], [-6.69, 0.01, 42.59], [-9.28, 0.01, 42.62], [-10.14, 4.42, 40.17], [-5.83, 4.42, 40.13], [-6.69, 2.21, 39.01], [-9.28, 2.22, 39.05], [-10.14, 2.21, 36.59], [-5.83, 2.21, 36.56], [-6.67, 8.82, 35.43], [-9.26, 8.82, 35.52], [-8.26, 4.42, 33.09], [-5.58, 4.54, 32.87], [-6.85, 2.33, 32.82], [-9.2, 2.11, 31.88]], "relaxed_positions_A": [[-8.88, 4.42, 6.77], [-4.87, 4.42, 8.06], [-5.73, 3.19, 8.27], [-5.73, 5.64, 8.27], [-8.47, 4.41, 9.19], [-6.89, 2.67, 10.04], [-6.9, 6.15, 10.05], [-5.22, 1.97, 10.66], [-5.23, 6.86, 10.66], [-6.38, 4.41, 10.71], [-8.68, 8.82, 12.0], [-7.51, 2.4, 11.96], [-7.52, 6.41, 11.97], [-4.6, 1.78, 12.57], [-4.61, 7.05, 12.58], [-9.06, 4.41, 13.57], [-6.17, 0.0, 13.7], [-8.09, 1.22, 14.49], [-8.09, 7.6, 14.49], [-7.26, 0.0, 14.69], [-4.96, 4.41, 14.94], [-5.79, 3.19, 15.14], [-5.79, 5.63, 15.14], [-8.47, 4.41, 15.93], [-6.76, 0.0, 16.06], [-6.91, 2.64, 17.04], [-6.91, 6.18, 17.04], [-5.19, 2.09, 17.63], [-5.19, 6.73, 17.63], [-6.48, 4.41, 17.65], [-8.78, 0.0, 18.91], [-7.49, 2.32, 18.94], [-7.49, 6.5, 18.94], [-4.62, 1.77, 19.52], [-4.62, 7.06, 19.52], [-9.06, 4.41, 20.5], [-6.17, 0.0, 20.63], [-8.09, 1.22, 21.42], [-8.09, 7.6, 21.42], [-7.26, 0.0, 21.62], [-4.96, 4.41, 21.87], [-5.79, 3.19, 22.07], [-5.79, 5.63, 22.07], [-8.47, 4.41, 22.86], [-6.76, -0.0, 23.0], [-6.92, 2.64, 23.99], [-6.92, 6.18, 23.99], [-5.23, 2.04, 24.6], [-5.23, 6.78, 24.59], [-6.43, 4.41, 24.57], [-8.69, 8.82, 25.84], [-7.54, 2.42, 25.89], [-7.54, 6.4, 25.89], [-4.6, 1.75, 26.49], [-4.61, 7.07, 26.49], [-6.15, 8.83, 27.48], [-8.08, 1.22, 28.28], [-8.09, 7.61, 28.28], [-7.24, 8.83, 28.52], [-6.72, 8.83, 29.86], [-4.28, 4.42, 6.77], [-0.27, 4.42, 8.06], [-1.14, 3.19, 8.27], [-1.13, 5.64, 8.27], [-3.87, 4.41, 9.19], [-2.29, 2.67, 10.04], [-2.3, 6.15, 10.05], [-0.62, 1.97, 10.66], [-0.63, 6.86, 10.66], [-1.78, 4.41, 10.71], [-4.08, 8.82, 12.0], [-2.91, 2.4, 11.96], [-2.92, 6.41, 11.97], [-0.0, 1.78, 12.57], [-0.01, 7.05, 12.58], [-4.46, 4.41, 13.57], [-1.58, 0.0, 13.7], [-3.5, 1.22, 14.49], [-3.5, 7.6, 14.49], [-2.66, 0.0, 14.69], [-0.36, 4.41, 14.94], [-1.2, 3.19, 15.14], [-1.2, 5.63, 15.14], [-3.88, 4.41, 15.93], [-2.16, 0.0, 16.06], [-2.32, 2.64, 17.04], [-2.32, 6.18, 17.04], [-0.6, 2.09, 17.63], [-0.6, 6.73, 17.63], [-1.88, 4.41, 17.65], [-4.18, 0.0, 18.91], [-2.9, 2.32, 18.94], [-2.9, 6.5, 18.94], [-0.02, 1.77, 19.52], [-0.02, 7.06, 19.52], [-4.46, 4.41, 20.5], [-1.58, 0.0, 20.63], [-3.5, 1.22, 21.42], [-3.5, 7.6, 21.42], [-2.66, 0.0, 21.62], [-0.36, 4.41, 21.87], [-1.2, 3.19, 22.07], [-1.2, 5.63, 22.07], [-3.88, 4.41, 22.86], [-2.17, -0.0, 23.0], [-2.32, 2.64, 23.98], [-2.32, 6.18, 23.98], [-0.64, 2.0, 24.59], [-0.64, 6.82, 24.6], [-1.81, 4.41, 24.56], [-4.17, 8.82, 25.81], [-2.94, 2.44, 25.88], [-2.96, 6.37, 25.88], [-13.79, 1.72, 26.48], [-13.79, 7.09, 26.49], [-1.64, 8.82, 27.1], [-3.39, 1.21, 28.24], [-3.4, 7.6, 28.23], [-2.51, 8.81, 28.35], [-1.73, -0.02, 29.54], [-13.47, 4.42, 6.77], [-9.47, 4.42, 8.06], [-10.33, 3.19, 8.27], [-10.33, 5.64, 8.27], [-13.06, 4.41, 9.19], [-11.49, 2.67, 10.04], [-11.5, 6.15, 10.05], [-9.82, 1.97, 10.66], [-9.83, 6.86, 10.66], [-10.98, 4.41, 10.71], [-13.28, 8.82, 12.0], [-12.11, 2.4, 11.96], [-12.12, 6.41, 11.97], [-9.2, 1.78, 12.57], [-9.2, 7.05, 12.58], [-13.66, 4.41, 13.57], [-10.77, 0.0, 13.7], [-12.69, 1.22, 14.49], [-12.69, 7.6, 14.49], [-11.86, 0.0, 14.69], [-9.56, 4.41, 14.94], [-10.39, 3.19, 15.14], [-10.39, 5.63, 15.14], [-13.07, 4.41, 15.93], [-11.36, 0.0, 16.06], [-11.51, 2.64, 17.04], [-11.51, 6.18, 17.04], [-9.79, 2.09, 17.63], [-9.79, 6.73, 17.63], [-11.08, 4.41, 17.65], [-13.38, 0.0, 18.91], [-12.09, 2.32, 18.94], [-12.09, 6.5, 18.94], [-9.21, 1.77, 19.52], [-9.21, 7.06, 19.52], [-13.66, 4.41, 20.5], [-10.77, 0.0, 20.63], [-12.69, 1.22, 21.42], [-12.69, 7.6, 21.42], [-11.86, 0.0, 21.62], [-9.56, 4.41, 21.87], [-10.39, 3.19, 22.07], [-10.39, 5.63, 22.07], [-13.07, 4.41, 22.86], [-11.36, -0.0, 22.99], [-11.51, 2.64, 23.98], [-11.51, 6.18, 23.98], [-9.82, 2.01, 24.58], [-9.82, 6.81, 24.58], [-10.99, 4.41, 24.55], [-13.24, -0.0, 25.82], [-12.13, 2.45, 25.87], [-12.13, 6.37, 25.88], [-9.22, 1.73, 26.48], [-9.22, 7.09, 26.49], [-10.77, 8.83, 27.31], [-12.62, 1.22, 28.27], [-12.62, 7.61, 28.27], [-11.75, 8.83, 28.47], [-11.11, 0.01, 29.74], [-3.2, 4.42, 45.5], [-12.23, 4.41, 47.0], [-13.21, 6.62, 46.11], [-1.99, 6.62, 46.32], [-3.18, 6.64, 44.04], [-12.65, 6.62, 43.55], [-13.58, 4.41, 42.6], [-2.37, 4.42, 42.63], [-3.23, 0.0, 40.18], [-12.72, 0.0, 40.14], [-13.58, 6.62, 39.02], [-2.37, 6.62, 39.06], [-3.23, 6.62, 36.6], [-12.72, 6.62, 36.56], [-13.53, 4.5, 35.23], [-2.31, 4.41, 35.59], [-2.95, 0.01, 33.02], [-12.57, 8.56, 32.93], [-0.03, 6.23, 32.99], [-2.29, 6.57, 31.94], [-10.09, 4.42, 45.5], [-5.33, 4.41, 47.0], [-6.32, 6.62, 46.11], [-8.88, 6.62, 46.32], [-10.08, 6.64, 44.04], [-5.75, 6.62, 43.55], [-6.68, 4.41, 42.6], [-9.27, 4.42, 42.63], [-10.12, 0.0, 40.18], [-5.82, 0.0, 40.14], [-6.68, 6.62, 39.02], [-9.27, 6.62, 39.06], [-10.12, 6.62, 36.6], [-5.82, 6.62, 36.56], [-6.67, 4.35, 35.22], [-9.26, 4.41, 35.55], [-9.96, 8.6, 33.03], [-5.62, 0.01, 33.11], [-7.84, 8.76, 31.77], [-9.09, 6.47, 31.76], [-3.2, 0.01, 45.5], [-12.23, 0.0, 47.0], [-13.21, 2.21, 46.11], [-1.99, 2.21, 46.32], [-3.18, 2.23, 44.04], [-12.65, 2.21, 43.55], [-13.58, 0.0, 42.6], [-2.37, 0.01, 42.63], [-3.23, 4.42, 40.18], [-12.72, 4.42, 40.14], [-13.58, 2.21, 39.02], [-2.37, 2.21, 39.06], [-3.23, 2.21, 36.6], [-12.72, 2.21, 36.56], [-13.52, 0.06, 35.31], [-2.32, 0.0, 35.54], [-2.93, 4.36, 33.11], [-12.39, 4.17, 32.96], [-13.72, 2.01, 32.89], [-2.24, 2.22, 31.91], [-10.09, 0.01, 45.5], [-5.33, 0.0, 47.0], [-6.32, 2.21, 46.11], [-8.88, 2.21, 46.32], [-10.08, 2.23, 44.04], [-5.75, 2.21, 43.55], [-6.68, 0.0, 42.6], [-9.27, 0.01, 42.63], [-10.12, 4.42, 40.18], [-5.82, 4.42, 40.14], [-6.68, 2.21, 39.02], [-9.27, 2.21, 39.06], [-10.12, 2.21, 36.6], [-5.82, 2.21, 36.56], [-6.66, 8.83, 35.47], [-9.24, 8.82, 35.52], [-8.26, 4.37, 33.14], [-5.6, 4.45, 32.86], [-6.88, 2.23, 32.81], [-9.24, 2.14, 31.84]], "largest_force_eV_per_A": 0.187}, "notes_on_the_results": {"warnings": ["The slab of CuI carries a field, by which its levels are put 0.19 eV higher at the interface than in its middle. The values are less sure for that.", "The joined cell has rearranged, moving an atom of Cu in CuI by 2.4 Å, and another search could end elsewhere.", "Alone, the slab of CuI has rearranged, moving an atom of Cu by 1.8 Å, much as in the joined cell. Its bare levels are that slab's, and the work is measured against it."]}, "run_times": ["structure search with the learned potential PET-MAD and D3 (260 atoms): 892 s on 16 vCPUs (AMD EPYC).", "r²SCAN+rVV10 potentials and edges of a bulk crystal in our DFT code, 2 runs (4 to 20 atoms): 6 to 8 s each on 16 vCPUs (AMD EPYC).", "HSE06 band edges of a bulk crystal in our DFT code, 2 runs (4 to 20 atoms): 8 to 12 s each on 16 vCPUs (AMD EPYC, Intel Xeon).", "r²SCAN+rVV10 relaxation of a slab in our DFT code, 3 runs (80 to 260 atoms): 144 to 3,151 s each on 16 vCPUs (AMD EPYC, Intel Xeon).", "r²SCAN+rVV10 single point of a slab in our DFT code (260 atoms): 769 s on 60 vCPUs (Intel Xeon).", "r²SCAN+rVV10 single point of a slab in our DFT code, 2 runs (80 to 180 atoms): 155 to 210 s each on 16 vCPUs (AMD EPYC, Intel Xeon)."]}